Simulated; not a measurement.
{"reaction": "TaF5 + Al(N(CH3)2)3 → Ta(N(CH3)2)F4 + Al(N(CH3)2)2F", "what": "Exchange of ligands in the gas: F on Ta changes places with N(CH3)2 on the Al of Al(N(CH3)2)3.", "about": "One reaction of two uncharged molecules in the gas. The first is a precursor for atomic layer or chemical vapour deposition, a fragment of one or the product of its earlier exchanges, and the other a co-reactant, etchant, by-product or radical that it may meet. Such reactions run where doses overlap, and are only analogues of those on a surface. The reaction was listed by rule, so the same pair may react faster in another way, and its molecules may never have been made. Each is taken as a monomer, though some, such as BH3 and many of Al's, dimerise. Formulas show which atoms are joined, and no multiple bonds.", "method": {"program": "PySCF 2.15.1, in Gaussian basis sets with density fitting. Elements beyond Kr have scalar-relativistic core potentials, and lighter ones no relativity.", "search": "The learned potential OrbMol-v2 searched each molecule's shapes, conformers and spins. It sought the path from random guesses with the bonds half made, and by drawing the free molecules together, and followed each saddle down on both sides. Isomers of one complex are taken to interconvert freely.", "structures": "The lowest few forms of each molecule and the lowest path's saddles were relaxed in ωB97X-D3(BJ), in def2-TZVP with def2-SVP on C and H. So were that path's intermediates, and the reactants' complex and the deepest one where the potential binds them by over 34 kJ/mol, in one whole spin. That functional also gave the harmonic vibrations (by finite differences), the dipoles, the Mayer bond orders and the Hirshfeld charges, whose free atoms are spherical, spin-restricted Hartree–Fock ones.", "energies": "Single points on those structures in def2-TZVPD, with no counterpoise correction. ωB97M-V is the main method, and each molecule has the spin that is lowest in it. Open shells are unrestricted, and so is a singlet saddle, pair's complex or molecule with a partly filled d shell, where ωB97X-D3(BJ) finds that lower. Those states were tested for stability only in that functional, from which the others start. The d⁰ molecules of Cr, Ru and Os were tested too, unless a doubt says otherwise, but are taken as open shells only where all four functionals prefer that by 8 kJ/mol or more, since exact exchange favours it. Other singlet molecules are restricted and untested. r²SCAN has no exact exchange, and usually puts barriers too low. Spin–orbit coupling is left out, but for the levels of free O, OH and halogen atoms, which are from separate first-order PBE0 runs in our DFT code.", "thermal_terms": "Ideal gases at 1 bar, of rigid rotors with unscaled harmonic vibrations, each in one conformer. The entropy of modes under about 100 cm⁻¹ is damped by Grimme's formula. All the methods share these terms.", "rates": "Transition-state theory from the free reactants over each saddle, with Eckart's tunnelling. That is in series with their meeting, as hard spheres 5 Å across, and with the products' parting, by detailed balance with such a meeting (or for a single product, with its falling apart at kT/h). They're forward rates, in the limit of high pressure, with any complex in a steady state. An error of 10 kJ/mol changes one eightfold at 300 °C. The shared entropies' error can be tenfold too, and isn't in the spread."}, "known_errors": ["Against measurements on small molecules, ωB97M-V missed three of our five marks. Its reaction enthalpies are off by 7 kJ/mol on average (8%) in 27 cases with no transition metal, which passed, and by 20 (24%) in 14 with one, which missed. Its 16 rates of abstraction are off threefold on average, which passed. Its 12 other rates are off twentyfold, and their changes between like cases by 106%, which missed. The worst are its only two of transition metals: Ti(NMe2)4 with NH3 is ten million times too slow, for no known reason, and Fe(CO)4 with H2, which changes spin, 20,000 times too fast. Its 20 activation energies are off by 7 kJ/mol (42%), which missed. In that order CCSD(T), which lacks that Ti case, is off by 6%, 16%, elevenfold, eightfold and 21%. Four more cases have no calculated rate. Nearly all the rates are of silanes and germanes, and none is of Mo, W, Ru, Rh or Ir, nor of an exchange between centres, a silylation, an addition to an oxo or a transfer of O.", "In 47 random cases with a rate, most of them small, a separate search from other random starts gave one over ten times higher in 1 (2%), by 300,000 times, and over ten times lower in 2.", "DFT refines only the potential's lowest saddle for a stage, unless that fails. "], "molecules": {"TaF5": {"spin": "singlet", "reacting_bonds": ["Ta–F 1.85 Å, order 1.07"], "charges_e": ["Ta +1.04"], "dipole_D": 0.01, "symmetry_number": 6}, "Al(N(CH3)2)3": {"spin": "singlet", "reacting_bonds": ["Al–N 1.78 Å, order 1.11"], "charges_e": ["Al +0.58"], "dipole_D": 0.0, "symmetry_number": 6}, "Ta(N(CH3)2)F4": {"spin": "singlet", "reacting_bonds": ["Ta–N 1.93 Å, order 1.24"], "charges_e": ["Ta +0.91"], "dipole_D": 4.15, "symmetry_number": 2}, "Al(N(CH3)2)2F": {"spin": "singlet", "reacting_bonds": ["Al–F 1.66 Å, order 1.05"], "charges_e": ["Al +0.64"], "dipole_D": 2.02, "symmetry_number": 2}}, "reaction_enthalpy_at_298_K_kJ_mol": {"ωB97M-V": -52.8, "PW6B95-D3(BJ)": -57.3, "PBE0-D3(BJ)": -54.6, "r²SCAN-D4": -50.9, "range": "6.4 kJ/mol, 12% of their mean size", "signs": "agree"}, "of_which_zero_point_kJ_mol": 0.6, "reaction_entropy_at_298_K_J_mol_K": 34.5, "ωB97M-V_reaction_free_energy_at_1_bar_kJ_mol": {"100 °C": -65.5, "200 °C": -68.6, "300 °C": -71.7, "400 °C": -74.8}, "paths": [{"whole_spin": "singlet", "tries": 100, "path": "The lowest found. A lower one may exist.", "stages": [{"no_barrier": "On the potential the free reactants can fall together into an intermediate with both the old and the new bonds with no barrier. ωB97X-D3(BJ) single points at 21 places on that approach, from +3 to -228 kJ/mol over those molecules in their lowest spins, show none over 4 kJ/mol, though one between two of them wouldn't show, and that functional and basis tend to bind more than ωB97M-V does."}, {"no_barrier": "On the potential the free products can fall together into an intermediate with both the old and the new bonds with no barrier. ωB97X-D3(BJ) single points at 21 places on that approach, from +5 to -166 kJ/mol over those molecules in their lowest spins, show none over 4 kJ/mol, though one between two of them wouldn't show, and that functional and basis tend to bind more than ωB97M-V does."}], "lowest_complexes_found": [{"what": "the products' complex", "enthalpy_over_the_free_reactants_at_298_K_kJ_mol": {"ωB97M-V": -254.5, "PW6B95-D3(BJ)": -246.0, "PBE0-D3(BJ)": -239.9, "r²SCAN-D4": -239.7, "range": "14.8 kJ/mol, 6% of their mean size", "signs": "agree"}, "entropy_at_298_K_J_mol_K": -201.8, "parting": ["Ta–F 4.17 Å, order 0.00", "Al–N 1.94 Å, order 0.61"], "forming": ["Ta–N 2.19 Å, order 0.67", "Al–F 1.68 Å, order 1.10"], "other_bonds_between_the_two": ["Ta–N 2.19 Å, order 0.67"], "charge_on_the_first_reactants_atoms_e": -0.26}, {"what": "an intermediate with both the old and the new bonds", "enthalpy_over_the_free_reactants_at_298_K_kJ_mol": {"ωB97M-V": -192.7, "PW6B95-D3(BJ)": -186.1, "PBE0-D3(BJ)": -179.8, "r²SCAN-D4": -182.1, "range": "12.9 kJ/mol, 7% of their mean size", "signs": "agree"}, "entropy_at_298_K_J_mol_K": -182.0, "parting": ["Ta–F 2.08 Å, order 0.50", "Al–N 1.97 Å, order 0.56"], "forming": ["Ta–N 2.17 Å, order 0.71", "Al–F 1.83 Å, order 0.55"], "charge_on_the_first_reactants_atoms_e": -0.07}]}], "rates": {"no_saddle": "The methods enter only by the reaction's free energy, so their agreement says nothing of the rate's error.", "°C": [100, 200, 300, 400], "log10_rate_constant_cm3_per_molecule_and_s": {"hard spheres": [-9.7, -9.6, -9.6, -9.5]}, "ωB97M-V_log10_chance_per_collision": [0.0, 0.0, 0.0, 0.0], "ωB97M-V_limited_at_300_°C_by": "the reactants' meeting, so this is only a ceiling, and the need to line up can make the real rate far lower"}, "doubts": ["Some of these results are doubtful; see the notes after them."], "notes_on_the_results": {"doubts": ["At 100 °C and 1 bar a complex's free energy in ωB97M-V is 114 kJ/mol under both the free reactants' and the products'. So once collisions have cooled it the pair can be held there, and the products may come far more slowly than this rate, which counts only free reactants."]}, "run_times": ["search over shapes, conformers and spins, with the learned potential OrbMol-v2, 3 runs (6 to 20 atoms): 23 to 50 s each on 4 vCPUs (AMD EPYC, Intel Xeon).", "ωB97X-D3(BJ) relaxations and vibrations, and single points in four functionals, in PySCF, 3 runs (6 to 20 atoms): 149 to 1,162 s each on 8 vCPUs (AMD EPYC).", "search over shapes, conformers and spins, with the learned potential OrbMol-v2 (28 atoms): 123 s on 16 vCPUs (AMD EPYC).", "ωB97X-D3(BJ) relaxations and vibrations, and single points in four functionals, in PySCF (28 atoms): 1,302 s on 16 vCPUs (AMD EPYC).", "search for a reaction's path, with the learned potential OrbMol-v2 (34 atoms): 1,854 s on 16 vCPUs (AMD EPYC).", "ωB97X-D3(BJ) single points along a path, in PySCF, 2 runs (34 atoms): 1,026 to 1,374 s each on 32 vCPUs (AMD EPYC).", "ωB97X-D3(BJ) relaxation of a complex, its vibrations, and single points in four functionals, in PySCF, 2 runs (34 atoms): 4,730 to 4,764 s each on 32 vCPUs (AMD EPYC)."]}